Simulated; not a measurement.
{"property": "cleavage with guests", "host": "Cu", "host_structure": "fcc", "plane": "(1 0 0)", "guest": "B between sites", "coverage": "3.92 per nm², which is 1 in 4 of the plane's own cells", "series": ["The cleavage of fcc Cu on (1 0 0), with guests between sites, 1 in 4 cells", "The cleavage of fcc Cu on (1 0 0), with B between sites"], "definition": "The guests lie in an ordered sheet at the cut. The work of separation is the energy to part the crystal at a cut, per unit area, and so is the sum of the two new faces' energies. The rigid one moves the two sides apart with no atom relaxed, and the traction is its slope with the opening. The relaxed work's change for each guest is the guest's energy on the new face less that in the crystal, which is the segregation energy in Rice and Wang's theory of embrittlement. A negative one weakens the crystal. The number of guests is fixed, as in a fast fracture, and every cell is neutral. The relaxed work takes them from their lowest form in the crystal to their lowest on a face, and the rigid one parts the crystal as it has relaxed around them. The rigid values are those of one cut. The cut one layer further along, or one that leaves the guests on the other half, can be weaker. Other defects of the same atoms in the crystal, such as a guest on a host atom's site, with that atom pushed out, weren't searched, and may be lower. The z axis is the plane's normal, so a slab's upper face is (1 0 0).", "method": "r²SCAN in VASP 6.6.1 (a patched build), on 32 sites that are 14.3 Å thick, in a cell of 5.05 × 5.05 Å, with about 12.5 Å of vacuum once they're apart. The learned potential PET-MAD ranked the plane's cuts, of which r²SCAN's lowest was taken, and searched the clean faces for a reconstruction in this cell. It then relaxed the guest from a grid over the faces and from just under them, and from the crystal's empty spheres near the cut, in 137 relaxations. r²SCAN relaxed the lowest forms, and every value and structure here is DFT's. In the crystal the plane's lattice and the cell's lean were held, and its height relaxed on the coarser mesh, so the traction at no opening isn't quite zero. The guest was given no moment of its own in its relaxations. Proposed forms in which a layer peels off, or a whole dense plane of a clean face slides onto other sites, were left out, since in a metastable crystal they begin another phase. The slab's middle, with 8 of its atoms, was held as in the crystal. The rest was relaxed on 36 k-points, and the energy is on 121 k-points, with Methfessel–Paxton smearing of 0.3 eV and, where its faces differ, a dipole correction. A relaxation had that only if the slab has a gap and its two vacuum levels differ by over 1 eV. The closed cell has the same points in the plane, and its cut was opened by lengthening its third vector, with fewer points along that as it opens, which can move the curve's tail by up to 3% of the work. All values are from plane waves to 600 eV and the PAW datasets Cu_GW and B_GW. Stresses were corrected for the basis's Pulay stress. The clean cells were run without spin. PBEsol, RPBE and r²SCAN+rVV10 repeated the key energies, and the traction at r²SCAN's peak, as single points on its structures, strained to their own lattices, but for r²SCAN+rVV10, which is on r²SCAN's. The other functionals had the starting moments of r²SCAN's magnetic states, and tried no others. Bader's charges are from critic2. Neighbours are listed out to 3.08 Å, or to 1.22 times the nearest one's distance if that is more, and gaps are those on the k-mesh. There is no spin–orbit coupling, zero-point motion or temperature.", "known_errors": "Values of this sort haven't been checked against measurements. In a few tests, a finer k-mesh, a thicker slab or single points in a second code, our DFT code, moved a guest's change in the relaxed work by about 0.01 eV, or under 1% of its cell's work. A harder search of 9 random cases moved none by over 0.01 eV. Those forms are included, but a face, or a guest on a site, may have a lower one too. The changes in the rigid work and the traction depend far more on the guest's form, and on how it lies to the cut: with N in AlN, two equally low forms give the first as 0.0 and −1.0 eV. ", "change_in_the_relaxed_work_eV_per_guest": {"r2SCAN": -0.87, "PBEsol": -0.81, "RPBE": -0.6, "r2SCAN+rVV10": -0.92}, "agreement_on_that_change": "The methods agree on the sign. They span 0.32 eV, or 40% of their mean size.", "change_in_the_relaxed_work_percent": {"r2SCAN": -15.6, "PBEsol": -14.1, "RPBE": -14.4, "r2SCAN+rVV10": -14.2}, "change_in_the_rigid_work_eV_per_guest": {"r2SCAN": -0.65, "PBEsol": -0.6, "RPBE": -0.47, "r2SCAN+rVV10": -0.67}, "change_in_the_peak_traction_percent": {"r2SCAN": -5.3, "PBEsol": -3.5, "RPBE": -2.8, "r2SCAN+rVV10": -4.9}, "agreement_on_the_traction's_change": "The methods agree on the sign. They span 2.5 percentage points, or 61% of their mean size.", "relaxed_work_of_separation_J_per_m2": {"with_guests": {"r2SCAN": 2.94, "PBEsol": 3.13, "RPBE": 2.13, "r2SCAN+rVV10": 3.49}, "clean": {"r2SCAN": 3.48, "PBEsol": 3.64, "RPBE": 2.49, "r2SCAN+rVV10": 4.07}}, "peak_traction_GPa": {"with_guests": {"r2SCAN": 22.3, "PBEsol": 24.1, "RPBE": 17.7, "r2SCAN+rVV10": 24.0}, "clean": {"r2SCAN": 23.5, "PBEsol": 24.9, "RPBE": 18.2, "r2SCAN+rVV10": 25.2}}, "cut": {"bonds_broken_in_the_cell": "16 Cu–Cu of 2.53 Å", "outermost_atoms": "4 Cu on both faces", "gap_between_its_atomic_planes_ang": 1.79}, "perfect_crystal_r2SCAN": {"space_group": "Fm-3m (225)", "conventional_cell_to_which_the_indices_refer": {"a_ang": 3.573}, "atoms": [{"element": "Cu", "neighbours_ang": "12 Cu at 2.527", "bader_charge_e": 0.0}]}, "guest_in_the_crystal_r2SCAN": {"distance_from_the_cut's_middle_ang": 0.96, "neighbours_ang": "4 Cu at 1.910, 2 Cu at 1.986", "bader_charge_e": -0.22, "expansion_along_the_normal_on_the_coarser_mesh_ang": 0.35, "that_on_the_finer_mesh_estimated_from_its_remaining_stress_ang": 0.32, "starts_on_the_coarser_mesh": [{"start": "one of the search's", "ended": "as the one given"}, {"start": "a shake of the best", "energy_eV": 0.0}], "structure": {"cell_ang": [[5.053, 0.0, 0.0], [0.0, 5.053, 0.0], [0.0, 0.0, 14.644]], "atoms_ang": ["Cu 1.165 1.166 0.906", "Cu 2.515 2.517 2.891", "Cu 3.784 3.786 4.647", "Cu 5.042 5.043 6.447", "Cu 6.307 6.309 8.228", "Cu 7.569 7.570 10.025", "Cu 8.838 8.840 11.809", "Cu 10.095 10.097 13.614", "Cu 1.165 3.867 0.906", "Cu 2.515 5.043 2.810", "Cu 3.784 6.301 4.647", "Cu 5.042 7.570 6.439", "Cu 6.307 8.831 8.228", "Cu 7.569 10.097 10.016", "Cu 8.838 11.354 11.809", "Cu 10.095 12.624 13.645", "Cu 3.866 1.166 0.906", "Cu 5.042 2.517 2.810", "Cu 6.299 3.786 4.647", "Cu 7.569 5.043 6.439", "Cu 8.830 6.309 8.228", "Cu 10.095 7.570 10.016", "Cu 11.353 8.840 11.809", "Cu 12.622 10.097 13.645", "Cu 3.866 3.867 0.906", "Cu 5.042 5.043 2.842", "Cu 6.299 6.301 4.647", "Cu 7.569 7.570 6.430", "Cu 8.830 8.831 8.228", "Cu 10.095 10.097 10.008", "Cu 11.353 11.354 11.809", "Cu 12.622 12.624 13.564", "B 2.515 7.570 0.906"]}}, "guest_on_a_face_r2SCAN": {"face": "upper", "height_over_the_host's_outermost_atom_ang": 0.42, "neighbours_ang": "4 Cu at 1.926, 1 Cu at 2.208", "bader_charge_e": -0.18, "work_function_eV": {"upper_face": 5.12, "lower_face": 4.53}, "starts_on_the_coarser_mesh": [{"start": "one of the search's", "ended": "as the one given"}, {"start": "one of the search's", "energy_eV": 0.27, "face": "upper", "height_over_the_host's_outermost_atom_ang": -1.45, "neighbours_ang": "1 Cu at 1.940, 1 Cu at 2.022, 2 Cu at 2.074, 2 Cu at 2.094, 1 Cu at 2.188, 1 Cu at 2.830"}, {"start": "a shake of the best", "energy_eV": 0.0}], "structure": {"cell_ang": [[5.053, 0.0, 0.0], [0.0, 5.053, 0.0], [0.0, 0.0, 25.0]], "atoms_ang": ["Cu 1.263 1.263 6.300", "Cu 2.526 2.527 8.030", "Cu 3.790 3.790 9.820", "Cu 5.053 5.054 11.610", "Cu 6.317 6.317 13.397", "Cu 7.578 7.579 15.181", "Cu 8.843 8.844 16.952", "Cu 10.041 10.041 18.769", "Cu 1.263 3.790 6.303", "Cu 2.526 5.054 8.030", "Cu 3.790 6.317 9.825", "Cu 5.053 7.580 11.610", "Cu 6.317 8.844 13.397", "Cu 7.578 10.109 15.181", "Cu 8.843 11.370 16.958", "Cu 10.041 12.700 18.769", "Cu 3.790 1.263 6.303", "Cu 5.053 2.527 8.030", "Cu 6.317 3.790 9.825", "Cu 7.580 5.054 11.610", "Cu 8.843 6.317 13.397", "Cu 10.108 7.579 15.181", "Cu 11.370 8.844 16.958", "Cu 12.699 10.041 18.769", "Cu 3.790 3.790 6.302", "Cu 5.053 5.054 8.030", "Cu 6.317 6.317 9.822", "Cu 7.580 7.580 11.610", "Cu 8.843 8.844 13.397", "Cu 10.108 10.109 15.181", "Cu 11.370 11.370 16.982", "Cu 12.699 12.700 18.769", "B 1.263 1.263 19.190"]}}, "clean_slab_r2SCAN": {"work_function_eV": 4.56, "largest_move_from_the_crystal's_sites_ang": 0.03}, "rigid_opening_with_guests_r2SCAN": {"columns": ["opening_ang", "energy_J_per_m2", "traction_GPa"], "rows": ["0 | 0.0 | 1.05", "0.25 | 0.288 | 18.6", "0.45 | 0.708 | 22.3", "0.5 | 0.819 | 22.3", "0.65 | 1.149 | 21.5", "0.9 | 1.643 | 17.8", "1.4 | 2.335 | 10.3", "2.2 | 2.847 | 3.67", "apart | 3.106 | –"]}, "rigid_opening_clean_r2SCAN": {"columns": ["opening_ang", "energy_J_per_m2", "traction_GPa"], "rows": ["0 | 0.0 | 0.1", "0.25 | 0.249 | 17.7", "0.45 | 0.664 | 22.7", "0.58 | 0.967 | 23.5", "0.65 | 1.13 | 23.3", "0.9 | 1.684 | 20.7", "1.4 | 2.515 | 12.8", "2.2 | 3.167 | 4.8", "apart | 3.513 | –"]}, "run_times": ["r²SCAN relaxation of the crystal, in VASP (1 atoms): 227 s on 16 vCPUs (AMD EPYC).", "a search of cuts and their faces on the learned potential PET-MAD (8 atoms): 60 s on 16 vCPUs (AMD EPYC).", "r²SCAN relaxation of a slab, in VASP (8 atoms): 139 s on 16 vCPUs (AMD EPYC).", "r²SCAN relaxation of a slab, from a shake, in VASP (8 atoms): 301 s on 16 vCPUs (AMD EPYC).", "a search of faces in a wider cell on the learned potential PET-MAD (32 atoms): 388 s on 16 vCPUs (AMD EPYC).", "r²SCAN relaxation of a slab, in VASP, 3 runs (32 to 33 atoms): 680 to 1,185 s each on 32 vCPUs (AMD EPYC).", "r²SCAN relaxation of a slab, from a shake, in VASP, 2 runs (32 to 33 atoms): 1,509 to 2,096 s each on 32 vCPUs (AMD EPYC).", "a search of a guest's sites on the learned potential PET-MAD (32 atoms): 66 s on 16 vCPUs (AMD EPYC).", "r²SCAN single point of the closed cell, in VASP, 3 runs (32 to 33 atoms): 682 to 958 s each on 32 vCPUs (AMD EPYC, Intel Xeon).", "r²SCAN single point of a slab, in VASP, 4 runs (32 to 33 atoms): 613 to 1,212 s each on 32 vCPUs (AMD EPYC, Intel Xeon).", "r²SCAN single point of a partly opened cut, in VASP, 14 runs (32 to 33 atoms): 383 to 800 s each on 32 vCPUs (AMD EPYC, Intel Xeon).", "PBEsol relaxation of the crystal, in VASP (1 atoms): 38 s on 16 vCPUs (AMD EPYC).", "PBEsol single point of the closed cell, in VASP, 2 runs (32 to 33 atoms): 482 to 771 s each on 32 vCPUs (AMD EPYC, Intel Xeon).", "PBEsol single point of a slab, in VASP, 4 runs (32 to 33 atoms): 485 to 573 s each on 32 vCPUs (AMD EPYC, Intel Xeon).", "PBEsol single point of a partly opened cut, in VASP, 2 runs (32 to 33 atoms): 363 to 432 s each on 32 vCPUs (AMD EPYC).", "RPBE relaxation of the crystal, in VASP (1 atoms): 43 s on 16 vCPUs (AMD EPYC).", "RPBE single point of the closed cell, in VASP, 2 runs (32 to 33 atoms): 410 to 621 s each on 32 vCPUs (AMD EPYC).", "RPBE single point of a slab, in VASP, 4 runs (32 to 33 atoms): 571 to 746 s each on 32 vCPUs (AMD EPYC, Intel Xeon).", "RPBE single point of a partly opened cut, in VASP, 2 runs (32 to 33 atoms): 307 to 595 s each on 32 vCPUs (AMD EPYC, Intel Xeon).", "r²SCAN+rVV10 single point of the closed cell, in VASP, 2 runs (32 to 33 atoms): 504 to 829 s each on 32 vCPUs (AMD EPYC, Intel Xeon).", "r²SCAN+rVV10 single point of a slab, in VASP, 4 runs (32 to 33 atoms): 915 to 1,422 s each on 32 vCPUs (AMD EPYC, Intel Xeon).", "r²SCAN+rVV10 single point of a partly opened cut, in VASP, 2 runs (32 to 33 atoms): 694 to 972 s each on 32 vCPUs (AMD EPYC, Intel Xeon).", "a search of a guest's sites under the faces on the learned potential PET-MAD (32 atoms): 36 s on 16 vCPUs (AMD EPYC).", "a search of a guest's sites in the crystal on the learned potential PET-MAD (32 atoms): 135 s on 16 vCPUs (Intel Xeon).", "r²SCAN relaxation of the crystal with its guest, in VASP (33 atoms): 620 s on 32 vCPUs (AMD EPYC).", "r²SCAN relaxation of the crystal with its guest, from a shake, in VASP (33 atoms): 2,059 s on 32 vCPUs (Intel Xeon)."]}